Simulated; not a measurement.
{"series": "Adsorption of compounds of Ru on amorphous Al₂O₃ with 7.2 OH per nm², beyond DFT", "what_changes": "the ligands", "about": "These values are gathered from the members' own records, and the series may have further members that aren't given here. A pair of members is compared in the methods that have both. The methods disagree on it if two put it in opposite orders, each by more than any stated margin, and it's otherwise too close to tell if one is within that margin. Signs are counted likewise. A percentage is null where the mean size is within the margin. Agreement between methods doesn't show that they're right.", "quantities": [{"quantity": "adsorption energy, in eV", "methods_and_checks": ["Plane-wave PAW DFT, with one adsorbate in a periodic slab's cell. A learned potential proposed the poses, r²SCAN+rVV10 relaxed the best, and the other functionals took its lowest structure, which they relaxed again on metals and left as it was elsewhere, so another form may be lower in them. Each value is for the lowest structure found in which the adsorbate stays whole, counted from the clean slab and the free adsorbate, and is negative for binding. A member that reacted in every start, or in effect in its lowest structure, is missing. Reactions weren't searched for and no barrier was calculated, so a member with no remark on a lower product may be only metastable too. Members can also differ in their cell, as each one's coverage shows, and unlike surfaces in their slab's thickness and in how fully they're ended. The methods beyond DFT are single points on r²SCAN+rVV10's structures. The RPA takes the whole slab and PBEsol's orbitals, and rSE adds renormalised single excitations. A CCSD(T)-corrected value is RPA+rSE's on the slab, or failing that r²SCAN+rVV10's, plus CCSD(T)'s difference from it on a capped cluster."], "members": [{"member": "RuO4", "note": "0.9 per nm²; Ru partly bonded to the surface's O at 2.60 Å, hydrogen-bonded, reaching below the outermost atoms; counted from a metastable form of the clean slab; in r²SCAN+rVV10 its class is unchecked against measurements; in RPA+rSE its class is unchecked against measurements", "RPA+rSE": -0.9, "RPA": -0.54, "r²SCAN+rVV10": -0.91, "rev-vdW-DF2": -0.68, "RPBE-D3": -0.76, "HSE06-D3": -0.86, "ωB97M-V": -0.8}, {"member": "RuCp2", "note": "0.9 per nm²; no bond to the surface; counted from a metastable form of the clean slab; in r²SCAN+rVV10 its class is unchecked against measurements; in RPA+rSE its class is unchecked against measurements", "RPA+rSE": -0.77, "RPA": -0.57, "r²SCAN+rVV10": -0.87, "rev-vdW-DF2": -0.75, "RPBE-D3": -0.87, "HSE06-D3": -0.97, "ωB97M-V": -0.94}], "agreement": {"margin": 0.05, "all methods": {"on_each_member's_sign": {"agree": 2, "disagree": 0}, "on_each_pair's_order": {"agree": 0, "disagree": 1}}, "RPA against RPA+rSE": {"on_each_member's_sign": {"agree": 2, "disagree": 0}, "on_each_pair's_order": {"agree": 0, "disagree": 0, "too_close_to_tell": 1}, "mean_difference": 0.28, "mean_absolute_difference_as_percent_of_the_mean_size": 33.5, "mean_absolute_difference_in_changes_between_members_as_percent_of_their_mean_size": 123.1}, "r²SCAN+rVV10 against RPA+rSE": {"on_each_member's_sign": {"agree": 2, "disagree": 0}, "on_each_pair's_order": {"agree": 0, "disagree": 0, "too_close_to_tell": 1}, "mean_difference": -0.055, "mean_absolute_difference_as_percent_of_the_mean_size": 6.6, "mean_absolute_difference_in_changes_between_members_as_percent_of_their_mean_size": 69.2}, "rev-vdW-DF2 against RPA+rSE": {"on_each_member's_sign": {"agree": 2, "disagree": 0}, "on_each_pair's_order": {"agree": 0, "disagree": 1}, "mean_difference": 0.12, "mean_absolute_difference_as_percent_of_the_mean_size": 14.4, "mean_absolute_difference_in_changes_between_members_as_percent_of_their_mean_size": 153.8}, "RPBE-D3 against RPA+rSE": {"on_each_member's_sign": {"agree": 2, "disagree": 0}, "on_each_pair's_order": {"agree": 0, "disagree": 1}, "mean_difference": 0.02, "mean_absolute_difference_as_percent_of_the_mean_size": 14.4, "mean_absolute_difference_in_changes_between_members_as_percent_of_their_mean_size": 184.6}, "HSE06-D3 against RPA+rSE": {"on_each_member's_sign": {"agree": 2, "disagree": 0}, "on_each_pair's_order": {"agree": 0, "disagree": 1}, "mean_difference": -0.08, "mean_absolute_difference_as_percent_of_the_mean_size": 14.4, "mean_absolute_difference_in_changes_between_members_as_percent_of_their_mean_size": 184.6}, "ωB97M-V against RPA+rSE": {"on_each_member's_sign": {"agree": 2, "disagree": 0}, "on_each_pair's_order": {"agree": 0, "disagree": 1}, "mean_difference": -0.035, "mean_absolute_difference_as_percent_of_the_mean_size": 16.2, "mean_absolute_difference_in_changes_between_members_as_percent_of_their_mean_size": 207.7}}}]}